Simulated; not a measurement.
{"property": "local vibrational modes of a defect", "host": "diamond", "formula": "C", "defect": "O on a site of C", "symbol": "O_C", "charge": "-2", "space_group_of_the_host": "Fd-3m", "series": ["Local modes of an atom on a site of C in diamond", "Local modes of O_C in diamond, by charge", "Local modes of O_C(-2) across hosts"], "method": "Every value is calculated by DFT, and not measured, in the plane-wave PAW program VASP 6.6.1, and is in the meta-GGA r²SCAN unless it's under another method's name. The cell has 96 sites, on the lattice of r²SCAN in our DFT code, with one mean-value k-point, a cutoff of 500 eV and the PAW files C_GW_new and O_GW_new. Its charge has a uniform background, and its forces no correction for that. Each run began with a rough one in PBEsol, from neutral atoms, whose mismatch in charge can set off a BRMIX warning there. The form and spin that it starts from were the lowest at this charge in HSE06, in a search of many sites, shapes and spins in our DFT code, on an earlier build, in which this charge is stable for some Fermi levels. That leaves out states whose carrier spreads into the host's bands. Such a search misses a lower form in about 4% of cases. r²SCAN relaxed that start, and moved the light atom (O#1) by ±0.02 Å along three axes. The other force constants began as the perfect supercell's in r²SCAN, with guessed springs for new bonds. Those that a local mode needs were then calculated, by further moves along it, until at least 95% of it lay along calculated moves. That analysis is by our own code. To compare methods, the screened hybrid HSE06 and the GGAs PBEsol and RPBE were each set to relax the defect in that cell, and to move one light atom there along its stiffest axis. All keep that one lattice. Each method's own would change its values. There is no dispersion term, spin–orbit coupling, temperature or zero-point expansion of the lattice.", "lab_check": "For modes of heavier atoms, r²SCAN passed a check against 45 measured lines in semiconductors, with none in an oxide. It found no mode for one. Its harmonic values of the rest were 2.0% off on average and 9% at worst, and its changes between defects in one host were 8% off, with the right sign in 269 of the 270 that were over 3%. HSE06 was about 2% off, and PBEsol and RPBE 3 to 4% too low. Over both H and heavier atoms, 45 isotope shifts were 4.6% off. Most of the measured lines were read in abstracts, reviews and tables, and no mode in a gap of the host's bands was among them.", "known_error": "In 95 defects in oxides, nitrides and other crystals with wide gaps, a cell of about twice this size changed local modes by 0.5% on average and 2.6% at most, but for one that relaxed otherwise. A 2×2×2 k-mesh changed those of about 120 defects by 0.2% on average and 3% at most. Harder PAW files at 950 eV changed 115 defects' modes by 0.5% on average and 7% at most. Moving every atom changed three defects' by at most 0.2%. A mode near a band's edge can count as local in one cell and not in another, and one can be missed if it's weakly localised, above all in a gap, or if it lies mostly on a displaced neighbour. Under 1,000 cm⁻¹ HSE06's values, which come from its forces, are now and then rough. ", "definitions": "A local mode here lies outside the perfect crystal's phonon bands (over 1% above their top, or in a gap and 2.5% clear of them), and has at least 30% of its kinetic energy on the light atoms and their neighbours. The defect's other atoms may have modes of their own, which are given apart, and only where they were calculated and lie over 2% above the bands. The point group is that of the atoms within about 3 Å of the defect, to 0.05 Å. Modes that it makes degenerate are given as one, at their mean, since the cell's shape and its k-points can split them, and can lower the point group too. Wavenumbers are harmonic unless they're called anharmonic, and are for each element's commonest isotope. Whether a mode shows in infrared absorption or Raman scattering isn't calculated. A light atom's force constants and own wavenumbers are with every other atom held, along its three principal axes, and aren't lines of a spectrum. Its quartiles are those of the wavenumbers among which its kinetic energy along that axis is shared once all atoms move. Inside the host's bands these are rough, since they rest mostly on the perfect crystal's force constants, and are no sharp lines. A small v is a vacancy.", "notes": ["In the search this charge was stable over less than 0.15 eV of Fermi levels in HSE06 and not stable in r²SCAN, so it may not occur in equilibrium."], "structure_in_r²SCAN": {"shape": "One O lies 0.46 Å from a 4-fold site of C, with 2 C at 1.36 to 1.37 Å.", "point_group": "Cs, but within 0.15 Å of C2v", "atoms_Å": {"O#1": "0.000 0.000 0.000", "C#2": "-0.843 -0.895 -0.580", "C#3": "0.911 0.858 -0.565"}, "largest_force_left_eV/Å": 0.004}, "electrons_in_r²SCAN": {"net_spin_μB": 0, "least_gap_within_one_spin_at_the_k_point_eV": 1.34, "energies_of_other_net_spins_above_it_unrelaxed_eV": {"2 μB": 1.31}}, "top_of_the_host's_phonon_bands_in_r²SCAN": "1349 cm⁻¹, from the force constants of a perfect cell of 216 sites.", "local_modes": "In r²SCAN none was found about O#1, whose motion is shared among the host's own modes, or only weakly localised.", "light_atoms_in_r²SCAN": [{"atom": "O#1", "neighbours_Å": {"C#2": 1.359, "C#3": 1.373}, "angle_between_them_°": 130, "principal_axes": [{"axis": "-0.71 -0.70 -0.07", "force_constant_eV/Å²": 54.1, "own_wavenumber_cm⁻¹": 959, "quartiles_cm⁻¹": [500, 1000, 1240]}, {"axis": "-0.02 -0.08 1.00", "force_constant_eV/Å²": 29.5, "own_wavenumber_cm⁻¹": 709, "quartiles_cm⁻¹": [440, 590, 840]}, {"axis": "-0.71 0.71 0.04", "force_constant_eV/Å²": 10.7, "own_wavenumber_cm⁻¹": 427, "quartiles_cm⁻¹": [310, 310, 310]}]}], "own_wavenumber_of_O#1_along_its_stiffest_axis": {"by_method_cm⁻¹": {"r²SCAN": 959, "HSE06": 1012, "PBEsol": 926, "RPBE": 908}, "methods'_range_as_%_of_their_mean": 10.9}, "bonds_by_method_Å": {"mean from O#1 to C#2 and C#3": {"r²SCAN": 1.366, "HSE06": 1.357, "PBEsol": 1.377, "RPBE": 1.383}}, "host_crystal": {"primitive_cell_Å": ["0.0000 1.7799 -1.7799", "-1.7799 -1.7799 0.0000", "0.0000 1.7799 1.7799"], "supercell_matrices": {"96 sites": [[2, 4, 4], [0, 4, 1], [-2, 0, 3]]}}, "run_times": ["r²SCAN relaxation, force constants and local modes, in VASP, in the small cell (96 atoms): 1,349 s on 16 vCPUs (AMD EPYC).", "HSE06 relaxation and displacements, in VASP, in the small cell (96 atoms): 1,216 s on 16 vCPUs (AMD EPYC).", "PBEsol relaxation and displacements, in VASP, in the small cell (96 atoms): 152 s on 16 vCPUs (Intel Xeon).", "RPBE relaxation and displacements, in VASP, in the small cell (96 atoms): 215 s on 16 vCPUs (Intel Xeon).", "r²SCAN single point at another spin, in VASP, in the small cell (96 atoms): 114 s on 16 vCPUs (Intel Xeon)."]}